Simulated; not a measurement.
{"property": "nucleation of a metal on a surface: a small cluster, flat against heaped", "metal": "W", "atoms": 5, "substrate": "Al(111)", "series": ["W clusters on Al(111), by the number of atoms", "Clusters of 5 atoms on Al(111), by the metal", "Clusters of 5 W atoms, by the substrate"], "slab": "The slab was cut from the bulk crystal, and its lowest 32 atoms are held. Its cell has 64 atoms.", "method": "Plane-wave PAW DFT, with a dipole correction, a 3×3 k-mesh and 0.15 eV of Gaussian smearing, from which the energies are extrapolated to none. r²SCAN+rVV10 (cutoff 450 eV) chose the structures. RPBE (420 eV) and PBEsol (420 eV) relaxed those again wherever they give a value, with no wider search. Each of these has its own lattice constant. In the DFT code each final energy had a search for lower electronic states with collinear spins, which doesn't try every magnetic order. There is no spin–orbit, zero-point or thermal term, and no vibrations were calculated. The free atom is in each method's lowest state, which needn't be the real atom's.", "search": "The learned potentials PET-MAD-S v1.6.0 and PET-OMat-S v1.0.0 (with D3) relaxed 220 random, grown and altered starts, and any that split or came within 4.3 Å of its periodic image was dropped. r²SCAN+rVV10 at 450 eV on a 2×2 k-mesh shifted off Γ began to relax 16 of their low structures, and went on with 7, of which 4 had the full settings. A potential also chose some of the relaxations' steps, but every structure here ends on DFT's own forces (at most 0.06 eV/Å, or 0.08 in the other relaxed methods).", "definitions": "A cluster is heaped if an atom sits on top of others, or stands over 1.2 Å above one and clearly further from the slab, so an upright one counts. Any other is called flat, and can be tilted, puckered or even three-dimensional. Either may be a saddle. One under which a bond of the slab has parted counts apart, as reacted. Reactions, alloying and defects weren't searched for. But for their difference, the energies are of the lower of flat and heaped, and a positive binding is a gain.", "known_errors": "This method missed our own marks against measurements. In r²SCAN+rVV10, dimers' binding on metals had a median error of 47% (0.09 eV; always guessing the measured median gives 34%), too strong in 6 of 14, with the right sign in 10 of 11 changes over 0.1 eV. Lone atoms' binding, nearly all on metals, had a median error of 26% (0.53 eV; always guessing the measured median gives 15%), too strong in 21 of 26, with the right sign in 48 of 62 changes over 0.1 eV. Whether the flat cluster of six is the lower gave the observed wetting in 50 of 59 pairs, and wrongly said 'wets' in 9 and 'does not wet' in 0, while guessing that metals alone are wetted gets 50. No nitride, silica or passivated face was among these. A search of twice the effort from another seed, on 25 random pairs of this sort, ended over 0.1 eV lower for 8 of 129 structures and as much higher for 1 (by at most 1.2 eV, or 11% of that one's binding against free atoms). It found 6 forms that the first hadn't, and missed 3. With a denser mesh (and a metal one layer thicker) or a wider sheet, the binding per atom of 12 clusters of four against free atoms moved by at most 0.09 eV (2%). Heaped less flat moved by at most 0.11 eV (10% of its mean size), but for one case whose new search missed the lowest heap, by 2.0 eV.", "doubts": ["Some of these results are doubtful; see the notes after them."], "energies_eV": {"heaped less flat, for the whole cluster (positive if flat is lower)": {"r²SCAN+rVV10": 0.09, "RPBE": -0.03, "PBEsol": 0.08}, "binding per atom, against lone adatoms": {"r²SCAN+rVV10": 2.12, "RPBE": 1.89, "PBEsol": 2.08}, "binding of the last atom, against a lone adatom": {"r²SCAN+rVV10": 2.68, "RPBE": 2.43, "PBEsol": 2.66}, "energy per atom over the bulk metal": {"r²SCAN+rVV10": 2.58, "RPBE": 2.14, "PBEsol": 2.4}, "binding per atom, against free atoms": {"r²SCAN+rVV10": 5.77, "RPBE": 5.51, "PBEsol": 6.74}}, "agreement_on_the_sign": {"heaped less flat, for the whole cluster (positive if flat is lower)": "too close to tell, as a value is within 0.05 eV of zero", "binding per atom, against lone adatoms": "all 3 methods agree"}, "reacted_over_the_lowest_intact_in_r²SCAN+rVV10_eV": -4.64, "structures_in_r²SCAN+rVV10": {"surface_cell_ang": [[11.28, 0.0], [5.64, 9.77]], "flat": {"shape": "planar", "raised_atoms": 0, "distances_between_neighbours_ang": [2.32, 2.32, 2.58, 2.58, 2.6, 2.6], "each_atom's_nearest_in_the_slab_ang": ["Al 2.58, Al 2.64, Al 2.72, Al 2.88", "Al 2.64, Al 2.64, Al 2.69, Al 2.71", "Al 2.58, Al 2.64, Al 2.71, Al 2.88", "Al 2.58, Al 2.64, Al 2.71, Al 2.88", "Al 2.58, Al 2.64, Al 2.72, Al 2.88"], "heights_over_the_clean_slab's_highest_atom_but_H_ang": [1.98, 2.03, 1.97, 1.97, 1.98], "largest_move_of_a_slab_atom_but_H_ang": 0.81, "atoms'_Hirshfeld_moments_muB": [-0.4, 0.0, -0.4, 0.4, 0.4], "moment_of_the_cell_muB": 0.0, "work_function_eV": 4.21, "binding_within_the_cluster_lifted_off_and_frozen_eV": 14.58, "binding_of_that_frozen_cluster_to_the_slab_eV": 14.28, "distance_to_its_periodic_image_ang": 6.6, "atoms_from_its_middle_ang": ["W -0.14 -2.57 -0.01", "W 0.00 0.00 0.04", "W 0.16 2.60 -0.01", "W -2.17 -1.43 -0.01", "W 2.16 1.41 -0.01"], "nearest_slab_atoms_ang": ["Al -3.60 -1.20 -2.14", "Al -0.76 3.72 -2.15", "Al 0.77 -3.72 -2.13", "Al 3.61 1.19 -2.13", "Al -0.70 -1.21 -2.20", "Al 0.69 1.22 -2.20", "Al -2.08 1.20 -1.17", "Al -2.12 -3.69 -1.51", "Al 2.14 3.68 -1.51", "Al 2.07 -1.19 -1.24"]}, "heaped": {"shape": "three-dimensional", "raised_atoms": 1, "distances_between_neighbours_ang": [2.39, 2.44, 2.49, 2.51, 2.55, 2.59, 2.67, 2.69, 3.08], "each_atom's_nearest_in_the_slab_ang": ["Al 2.55, Al 2.67, Al 2.69, Al 2.92", "Al 2.59, Al 2.66, Al 2.79, Al 2.79", "Al 2.58, Al 2.67, Al 2.93", "Al 4.15", "Al 2.60, Al 2.67, Al 2.69"], "heights_over_the_clean_slab's_highest_atom_but_H_ang": [1.81, 1.96, 1.92, 3.73, 1.95], "largest_move_of_a_slab_atom_but_H_ang": 0.83, "atoms'_Hirshfeld_moments_muB": [0.0, 0.0, 0.0, 0.0, 0.0], "moment_of_the_cell_muB": 0.0, "work_function_eV": 3.97, "binding_within_the_cluster_lifted_off_and_frozen_eV": 17.47, "binding_of_that_frozen_cluster_to_the_slab_eV": 11.31, "distance_to_its_periodic_image_ang": 7.5, "atoms_from_its_middle_ang": ["W 0.36 -1.50 -0.46", "W -1.94 -0.51 -0.31", "W -0.36 1.49 -0.35", "W 0.01 -0.03 1.45", "W 1.94 0.55 -0.32"], "nearest_slab_atoms_ang": ["Al -0.73 -0.62 -2.59", "Al 0.98 1.69 -2.54", "Al 2.15 -0.99 -2.41", "Al -3.70 -0.91 -2.27", "Al -2.36 1.57 -2.12", "Al 0.76 -3.42 -2.27", "Al 3.64 1.67 -2.08", "Al -1.90 -3.02 -1.53", "Al -0.70 3.89 -2.00"]}, "reacted": {"shape": "three-dimensional", "distances_between_neighbours_ang": [2.38, 2.46, 2.53, 2.55, 2.59, 3.08, 3.15, 3.22], "each_atom's_nearest_in_the_slab_ang": ["Al 2.61, Al 2.89, Al 2.99", "Al 2.70, Al 2.74, Al 2.75, Al 2.76, Al 2.78, Al 2.79", "Al 2.68, Al 2.69, Al 2.72, Al 2.74, Al 2.75, Al 2.77", "Al 2.55, Al 2.70, Al 2.71, Al 2.74, Al 2.87", "Al 2.59, Al 2.61, Al 2.64"], "heights_over_the_clean_slab's_highest_atom_but_H_ang": [1.84, -0.07, -0.07, 1.88, 1.84], "slab_bonds_parted": {"Al–Al": 27}, "largest_move_of_a_slab_atom_but_H_ang": 3.29, "atoms'_Hirshfeld_moments_muB": [0.0, 0.0, 0.0, 0.0, 0.0], "moment_of_the_cell_muB": 0.0, "work_function_eV": 4.11, "distance_to_its_periodic_image_ang": 6.9, "atoms_from_its_middle_ang": ["W 0.91 -0.40 0.76", "W 0.20 0.97 -1.15", "W 1.86 -1.79 -1.15", "W -1.62 -0.57 0.80", "W -1.36 1.79 0.75"], "nearest_slab_atoms_ang": ["Al -0.80 -1.59 -1.39", "Al -2.49 0.80 -1.35", "Al -0.92 3.47 -1.20", "Al -0.06 -2.82 0.91", "Al -3.85 0.95 1.01", "Al 3.32 -4.05 -1.08", "Al 4.57 -1.61 -1.04", "Al 3.29 -2.40 -3.41", "Al 0.51 -2.48 -3.45", "Al 0.46 2.48 -3.44", "Al 3.00 0.72 -0.90", "Al -0.99 0.08 -3.50", "Al 1.81 0.00 -3.29", "Al 0.58 -4.27 -1.13", "Al 1.81 3.25 -1.07", "Al -3.85 -1.50 -0.74", "Al -3.63 3.18 -0.60"]}}, "lone_adatom": {"binding_against_the_free_atom_eV": {"r²SCAN+rVV10": 3.65, "RPBE": 3.62, "PBEsol": 4.66}, "in_r²SCAN+rVV10": {"each_atom's_nearest_in_the_slab_ang": ["Al 2.45, Al 2.45, Al 2.62, Al 2.71"], "heights_over_the_clean_slab's_highest_atom_but_H_ang": [1.68], "largest_move_of_a_slab_atom_but_H_ang": 0.4, "atoms'_Hirshfeld_moments_muB": [1.8], "moment_of_the_cell_muB": 1.8, "work_function_eV": 3.94}}, "free_atom's_unpaired_electrons": {"r²SCAN+rVV10": 6.0, "RPBE": 6.0, "PBEsol": 6.0}, "bulk_metal_cohesive_energy_eV": {"r²SCAN+rVV10": 8.35, "RPBE": 7.65, "PBEsol": 9.14}, "clean_slab_in_r²SCAN+rVV10": {"work_function_eV": 4.14}, "other_runs": "Those of the lone adatom, the clean slab and the other references are in this pair's record of two atoms, and each smaller cluster's in its own.", "notes_on_the_results": {"doubts": ["With 4 and 5 W a reacted structure lies lower in r²SCAN+rVV10, so the intact ones that the energies use are only metastable."]}, "run_times": ["search for a cluster's structures on the learned potential PET-MAD-S v1.6.0 (69 atoms): 329 s on 8 vCPUs (Intel Xeon).", "search for a cluster's structures on the learned potential PET-OMat-S v1.0.0 (69 atoms): 351 s on 8 vCPUs (Intel Xeon).", "r²SCAN+rVV10 points of a first look at a cluster (first steps chosen on PET-MAD-S v1.6.0, corrected to them), in the DFT code, 9 runs (69 atoms): 197 to 580 s each on 8 vCPUs (AMD EPYC 9755, Intel Xeon).", "r²SCAN+rVV10 points of a first look at a cluster (first steps chosen on PET-OMat-S v1.0.0, corrected to them), in the DFT code, 7 runs (69 atoms): 163 to 506 s each on 8 vCPUs (AMD EPYC 9755, Intel Xeon).", "r²SCAN+rVV10 points that relax a cluster (first steps chosen on PET-MAD-S v1.6.0, corrected to them), in the DFT code, 3 runs (69 atoms): 118 to 504 s each on 8 vCPUs (AMD EPYC 9755).", "r²SCAN+rVV10 points that relax a cluster (first steps chosen on PET-OMat-S v1.0.0, corrected to them), in the DFT code (69 atoms): 172 s on 8 vCPUs (AMD EPYC 9755).", "r²SCAN+rVV10 points that relax a cluster, with the search for lower states (first steps chosen on PET-MAD-S v1.6.0, corrected to them), in the DFT code, 3 runs (69 atoms): 327 to 624 s each on 16 vCPUs (AMD EPYC, AMD EPYC 9755, Intel Xeon 6975P-C).", "r²SCAN+rVV10 points that relax a cluster, with the search for lower states (first steps chosen on PET-OMat-S v1.0.0, corrected to them), in the DFT code (69 atoms): 320 s on 16 vCPUs (AMD EPYC).", "RPBE points that relax a cluster, with the search for lower states (first steps chosen on PET-MAD-S v1.6.0, corrected to them), in the DFT code, 2 runs (69 atoms): 129 to 148 s each on 16 vCPUs (AMD EPYC).", "PBEsol points that relax a cluster, with the search for lower states (first steps chosen on PET-MAD-S v1.6.0, corrected to them), in the DFT code, 2 runs (69 atoms): 164 to 255 s each on 16 vCPUs (AMD EPYC, AMD EPYC 9755).", "r²SCAN+rVV10 single points of a cluster lifted off its slab, with the search for lower states, in the DFT code, 2 runs (5 atoms): 523 to 526 s each on 8 vCPUs (Intel Xeon)."]}